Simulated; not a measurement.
{"formula": "Ra2LaNbO6", "space_group": "C2/m", "property": "elastic stiffness", "method": {"name": "r²SCAN, from the stresses under small strains with the atoms relaxed, at 0 K", "program": "dft", "known_error": "In our tests of r²SCAN on semiconductors and insulators without moments, the bulk modulus was typically 6% from the measured one (167 crystals), and the shear modulus 4%, mostly too high (57)."}, "notes": ["The values leave out spin–orbit coupling.", "The remaining notes are on the crystal's structure and ground state.", "Nearly all the compounds of Ra from which the hull is built are copies of like elements' compounds, so a missing competing phase is likelier than usual.", "In a wide-gap oxide of Ti, V, Nb, Ta, Mo or W, the gap in r²SCAN is typically 0 to 15% below the measured edge of absorption, by our tests."], "caution": "Some of these results are doubtful; see the notes after them.", "structure": {"cell": {"a": 10.702, "b": 6.176, "c": 6.214, "beta": 125.32}, "sites": [["Ra", "4i", 0.2492, 0, 0.7475], ["La", "2a", 0, 0, 0], ["Nb", "2d", 0, 0.5, 0.5], ["O", "4i", 0.2723, 0, 0.2298], ["O", "8j", 0.0223, 0.2707, 0.2955]], "relaxed_in": "r²SCAN", "starting_structure": "a guess, made by putting other elements into another crystal's structure, with its cell estimated from like compounds, by learned potentials and a fit to DFT's volumes"}, "values": {"bulk_modulus_GPa": null, "shear_modulus_GPa": null, "young_modulus_GPa": null, "poisson_ratio": null, "elastically_stable": null, "elastic_constants_GPa": null, "density_g_per_cm3": 7.73}, "ground_state": {"method": "r²SCAN", "program": "dft", "energy_above_hull_meV_per_atom": 0, "magnetic_order": "none"}, "notes_on_the_results": {"notes": ["A strain of about 1% moves atoms by up to 0.35 Å, too far for the stresses to be taken as linear in it, so there are no reliable elastic constants. The crystal is very soft along that motion, or unstable. Atoms of the site O2, counting that element's sites in the structure's order, move furthest, one of them roughly along [112], under the strain ε₅ = +1.5%, ε₆ = −1.5% (x along a and y in the plane of a and b).", "A linear fit to the stresses all the same gives, in GPa, C₁₁ = 207, C₁₂ = 79.7, C₁₃ = 96.3, C₂₂ = 194, C₂₃ = 105, C₃₃ = 200, C₄₄ = 36.3, C₅₅ = 38.1, C₆₆ = 45.2, C₁₅ = 7.4, C₂₅ = −14.9, C₃₅ = −0.7, C₄₆ = −6.5 (atoms relaxed under strains of about 1%, x along a and y in the plane of a and b). Hill's mean of those gives a bulk modulus of 129 GPa and a shear modulus of 43.7 GPa. These numbers may be far off, and don't count as results."]}, "run_times": {"this_property": ["r²SCAN relaxation in a fixed cell for the elastic constants, 8 runs (10 atoms, 5×5×5 k-mesh): from 33 s (5 steps) to 3.9 min (22 steps) on 16 vCPUs, summing to 10 min."]}}